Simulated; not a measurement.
{"formula": "Mn5ON4", "space_group": "Immm", "property": "Bader charges", "method": {"name": "r²SCAN, with Bader's analysis of the density", "program": "our DFT code", "known_error": "In our tests on over 100 crystals, our DFT code's and VASP's mean charges of an element differed by 0.01 e in the median, and by about 0.3 e at most, in perchlorates, where our DFT code's match a calculation with all the electrons."}, "notes": ["A Bader charge is not an oxidation state: in a salt it's usually smaller, and in an alloy it also counts how the atoms share the space.", "Our own script averages the atoms' charges, and gives any maximum of the density on a bond between two like atoms of a non-metal or metalloid to those atoms.", "Electrons between the atoms, as in an electride, count as an atom's unless the density has a maximum there.", "The remaining notes are on the crystal's structure and ground state.", "r²SCAN can give a metal moments that are too large, or that the real one lacks, and can choose the wrong order.", "r²SCAN's large moments on Mn made several metals' volumes over 5% too large in our tests."], "caution": "The crystal's structure or ground state is in some doubt; see the notes after the results.", "structure": {"cell": {"a": 2.98, "b": 4.256, "c": 14.968}, "sites": [["Mn", "2a", 0, 0, 0], ["Mn", "4i", 0, 0, 0.199], ["Mn", "4i", 0, 0, 0.3925], ["O", "2d", 0.5, 0, 0.5], ["N", "4j", 0.5, 0, 0.1016], ["N", "4j", 0.5, 0, 0.2968]], "relaxed_in": "r²SCAN", "starting_structure": "a guess, made by putting other elements into another crystal's structure, and relaxing or resizing it with learned potentials"}, "values": {"mean_charges_e": {"Mn": 1.53, "O": -1.37, "N": -1.56}, "mean_basin_volumes_Å3": {"Mn": 8.1, "O": 10.8, "N": 10.9}}, "ground_state": {"method": "r²SCAN", "program": "our DFT code", "energy_above_hull_meV_per_atom": 25, "magnetic_order": "antiferromagnetic"}, "notes_on_the_results": {"notes": ["The remaining notes are on the crystal's structure and ground state.", "In its magnetic order, a distortion strains the crystal by up to 0.6% and shifts atoms by up to 0.02 Å, which is averaged out in the structure that is given."]}, "run_times": {"this_property": ["Our DFT code, r²SCAN single point with Bader charges (20 atoms, 540 k-points, spin-polarised): 67 s on 16 vCPUs (AMD EPYC)."]}}